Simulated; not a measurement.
{"subject": "Diffusion of O as an interstitial along the (101) twin boundary of TiSi2 (C54)", "series": ["Interstitials diffusing along the (101) twin boundary of TiSi2 (C54), in which the moving element changes", "Diffusion of O as an interstitial along grain boundaries of TiSi2 (C54), in which the boundary changes"], "method": "Plane-wave PAW r²SCAN, at a cutoff of 540 eV, with no spin–orbit coupling, zero-point energy, tunnelling or entropy. The periodic cell has 168 sites and one defect, 9.6 Å from its images. Its size is fixed, as are the atoms at its second boundary, 14.5 Å away. The perfect crystal's cell has 96 sites, and meshes that are about as dense. A learned potential proposed the defect's forms and the hops between them, some of several atoms at once, within about 4.5 Å of the boundary. An optimiser of ours then relaxed on r²SCAN's forces the forms that might be lowest, and the forms and saddles of the lowest routes, aiming at 0.03 eV/Å, on 6 k-points and with a Gaussian smearing of 0.25 eV. Those runs had no spin. Hops in which atoms pass from site to site in a ring round the cell, or that take an antisite about half its width from the rest of the defect, were left out. Each relaxed hop was traced from end to end, in steps that move no atom by more than about 1 Å, so a short one may have no points but its ends and its top. No frequencies were calculated. Each energy is a single point on 24 k-points, with a search for lower electronic states, extrapolated from a smearing of 0.15 eV. There the program solves a few k-points and interpolates to the rest, and the search's trials take a coarser mesh. The other methods are such single points on r²SCAN's deciding structures, on 24 k-points, scaled to their own volume of TiSi2: PBEsol (510 eV, lengths × 0.996) and RPBE (510 eV, lengths × 1.0114). Lengths, charges and moments are r²SCAN's. A route is a chain of hops that carries O on without end, at least partly along the named direction, and its migration barrier is its highest point over that defect's lowest form. Each migration barrier counts from the lowest state in its own cell, so where the boundary binds the mover it can have a higher one than the crystal and still carry more.", "known_errors": "In random cases without a gap, a second search, twice as hard and on another potential, changed the easiest direction's value by 0.03 eV on average (2% of the mean value), and by over 0.1 eV in 4 of 32, and the other direction's by 0.02 eV on average (1% of the mean value), and by over 0.1 eV in 3 of 32. In tests, mostly of metals' grain boundaries, a new search in a cell of about twice the area changed the easiest direction's value by 0.15 eV on average (8% of the mean value), and by over 0.1 eV in 7 of 12, and the other direction's by 0.13 eV on average (6% of the mean value), and by over 0.1 eV in 3 of 11. One ordered boundary or interface at 0 K isn't a real one, which is more disordered and has many routes.", "lab_check": "Too few measurements could be compared to pass or fail our migration barriers in conducting compounds. The mean error of r²SCAN was 1.56 eV for 3 loosely measured activation energies of guests in films of TiN (205% of their size, with all of ours too high). Such measurements disagree widely, and a film may have open gaps between its grains.", "clean_boundary": {"method": "r²SCAN", "crystal": "C54", "disorientation_deg": 58.59, "energy_J_m2": 0.306, "excess_volume_A": -0.12, "work_of_separation_J_m2": 3.55, "roomiest_hole_radius_A": 1.76, "roomiest_hole_radius_in_the_bulk_A": 1.74, "repeat_in_coincidence_cells": 1, "found_by": "A search of 928 trials on interatomic potentials, ranked by the learned PET-MAD, varied the grains' slide, the boundary's number of atoms and its repeat, at the crystal's composition. r²SCAN relaxed the lowest candidates, and this is the lowest of those that ended soundly, or the simplest that ties with it."}, "in_the_perfect_crystal": [{"defect": "O as an interstitial", "searched": {"PET-MAD": {"starts": 45, "forms": 6, "paths": 210}, "r²SCAN": {"forms": 4, "paths": 4, "further_tops_looked_at": 14}}, "forms": [{"form": "A", "O": {"neighbours_A": {"Si": [1.75, 1.76], "Ti": [1.94]}, "next_atom_beyond_those_A": 2.35, "Voronoi_volume_A3": 9.5, "Bader_charge_e": -1.71}, "over_the_lowest_form_eV": {"r²SCAN": 0.0}}, {"form": "B", "O": {"neighbours_A": {"Si": [1.68, 1.68]}, "next_atom_beyond_those_A": 2.24, "Voronoi_volume_A3": 9.8, "Bader_charge_e": -1.77}, "over_the_lowest_form_eV": {"r²SCAN": 0.04}}, {"form": "C", "O": {"neighbours_A": {"Si": [1.77, 1.79], "Ti": [1.97, 2.0]}, "next_atom_beyond_those_A": 2.73, "Voronoi_volume_A3": 9.6, "Bader_charge_e": -1.69}, "over_the_lowest_form_eV": {"r²SCAN": 0.13}}, {"form": "D", "O": {"neighbours_A": {"Si": [1.65], "Ti": [1.86]}, "next_atom_beyond_those_A": 2.32, "Voronoi_volume_A3": 9.9, "Bader_charge_e": -1.52}, "over_the_lowest_form_eV": {"r²SCAN": 0.37}}], "main_hops": [{"hop": 1, "between_forms": ["C", "C"], "atoms_that_move_A": [["O", 1.17]], "O_at_the_top": {"neighbours_A": {"Si": [1.77, 1.79], "Ti": [1.97, 2.0]}, "next_atom_beyond_those_A": 2.73, "Voronoi_volume_A3": 9.6, "Bader_charge_e": -1.69}, "top": "Its higher end, as no barrier was found between the two.", "top_over_its_two_ends_eV": {"r²SCAN": [0.0, 0.0]}, "top_over_the_lowest_form_eV": {"r²SCAN": 0.13}}, {"hop": 2, "between_forms": ["C", "D"], "atoms_that_move_A": [["O", 0.96]], "O_at_the_top": {"neighbours_A": {"Si": [1.66], "Ti": [1.87, 2.08]}, "next_atom_beyond_those_A": 2.36, "Voronoi_volume_A3": 10.0, "Bader_charge_e": -1.52}, "top_over_its_two_ends_eV": {"r²SCAN": [0.33, 0.09]}, "top_over_the_lowest_form_eV": {"r²SCAN": 0.46}}], "lowest_route_in_any_direction": {"hops_in_a_repeat": 6, "repeat_A": 4.78, "highest_hop": 2, "migration_barrier_eV": {"r²SCAN": 0.46, "PBEsol": 0.36, "RPBE": 0.35}}}], "at_the_boundary": [{"defect": "O as an interstitial", "searched": {"PET-MAD": {"starts": 104, "forms": 36, "paths": 916}, "r²SCAN": {"forms": 14, "paths": 10, "further_tops_looked_at": 36}}, "forms": [{"form": "A", "O": {"height_A": 0.0, "neighbours_A": {"Si": [1.66, 1.73]}, "next_atom_beyond_those_A": 2.16, "Voronoi_volume_A3": 9.7, "Bader_charge_e": -1.75}, "over_the_lowest_form_eV": {"r²SCAN": 0.0}}, {"form": "B", "O": {"height_A": 0.84, "neighbours_A": {"Si": [1.68, 1.72]}, "next_atom_beyond_those_A": 2.24, "Voronoi_volume_A3": 9.7, "Bader_charge_e": -1.74}, "over_the_lowest_form_eV": {"r²SCAN": 0.33}}, {"form": "C", "O": {"height_A": 1.12, "neighbours_A": {"Si": [1.71, 1.76], "Ti": [1.99]}, "next_atom_beyond_those_A": 2.33, "Voronoi_volume_A3": 9.5, "Bader_charge_e": -1.73}, "over_the_lowest_form_eV": {"r²SCAN": 0.43}}, {"form": "D", "O": {"height_A": 2.77, "neighbours_A": {"Si": [1.73, 1.77], "Ti": [1.97]}, "next_atom_beyond_those_A": 2.26, "Voronoi_volume_A3": 9.7, "Bader_charge_e": -1.71}, "over_the_lowest_form_eV": {"r²SCAN": 0.43}}, {"form": "E", "O": {"height_A": 1.47, "neighbours_A": {"Si": [1.73, 1.77], "Ti": [1.98, 2.0]}, "next_atom_beyond_those_A": 2.87, "Voronoi_volume_A3": 9.6, "Bader_charge_e": -1.71}, "over_the_lowest_form_eV": {"r²SCAN": 0.52}}, {"form": "F", "O": {"height_A": 1.21, "neighbours_A": {"Si": [1.77, 1.86], "Ti": [1.96, 2.04]}, "next_atom_beyond_those_A": 2.5, "Voronoi_volume_A3": 9.1, "Bader_charge_e": -1.69}, "over_the_lowest_form_eV": {"r²SCAN": 0.71}}, {"form": "G", "O": {"height_A": 3.54, "neighbours_A": {"Si": [1.75, 1.76], "Ti": [1.99, 1.99]}, "next_atom_beyond_those_A": 2.73, "Voronoi_volume_A3": 9.5, "Bader_charge_e": -1.71}, "over_the_lowest_form_eV": {"r²SCAN": 0.75}}, {"form": "H", "O": {"height_A": 3.33, "neighbours_A": {"Si": [1.75, 1.83], "Ti": [1.93, 2.07]}, "next_atom_beyond_those_A": 2.62, "Voronoi_volume_A3": 9.3, "Bader_charge_e": -1.69}, "over_the_lowest_form_eV": {"r²SCAN": 0.86}}], "main_hops": [{"hop": 1, "between_forms": ["C", "E"], "atoms_that_move_A": [["Si", 0.65]], "Si_at_the_top": {"height_A": 0.26, "neighbours_A": {"O": [1.73]}, "next_atom_beyond_those_A": 2.44, "Voronoi_volume_A3": 12.1, "Bader_charge_e": 0.2}, "top": "Its higher end, as no barrier was found between the two.", "top_over_its_two_ends_eV": {"r²SCAN": [0.09, 0.0]}, "top_over_the_lowest_form_eV": {"r²SCAN": 0.52}}, {"hop": 2, "between_forms": ["F", "E"], "atoms_that_move_A": [["O", 1.37]], "O_at_the_top": {"height_A": 1.22, "neighbours_A": {"Si": [1.66], "Ti": [1.92, 1.94]}, "next_atom_beyond_those_A": 2.32, "Voronoi_volume_A3": 10.0, "Bader_charge_e": -1.54}, "top_over_its_two_ends_eV": {"r²SCAN": [0.17, 0.35]}, "top_over_the_lowest_form_eV": {"r²SCAN": 0.87}}, {"hop": 3, "between_forms": ["B", "F"], "atoms_that_move_A": [["O", 1.44]], "O_at_the_top": {"height_A": 1.01, "neighbours_A": {"Si": [1.86, 1.93, 1.98], "Ti": [1.97]}, "next_atom_beyond_those_A": 2.33, "Voronoi_volume_A3": 9.0, "Bader_charge_e": -1.71}, "top_over_its_two_ends_eV": {"r²SCAN": [0.6, 0.22]}, "top_over_the_lowest_form_eV": {"r²SCAN": 0.93}}, {"hop": 4, "between_forms": ["G", "H"], "atoms_that_move_A": [["O", 1.39]], "O_at_the_top": {"height_A": 3.27, "neighbours_A": {"Si": [1.65, 2.29], "Ti": [1.9, 1.98]}, "next_atom_beyond_those_A": 2.69, "Voronoi_volume_A3": 9.9, "Bader_charge_e": -1.55}, "top_over_its_two_ends_eV": {"r²SCAN": [0.23, 0.13]}, "top_over_the_lowest_form_eV": {"r²SCAN": 0.98}}, {"hop": 5, "between_forms": ["C", "B"], "atoms_that_move_A": [["O", 1.73]], "O_at_the_top": {"height_A": 0.81, "neighbours_A": {"Si": [1.78, 1.85, 2.07], "Ti": [1.98]}, "next_atom_beyond_those_A": 2.6, "Voronoi_volume_A3": 9.9, "Bader_charge_e": -1.7}, "top_over_its_two_ends_eV": {"r²SCAN": [0.6, 0.71]}, "top_over_the_lowest_form_eV": {"r²SCAN": 1.03}}, {"hop": 6, "between_forms": ["F", "D"], "atoms_that_move_A": [["O", 1.63]], "O_at_the_top": {"height_A": 1.94, "neighbours_A": {"Si": [1.65], "Ti": [1.89, 1.97]}, "next_atom_beyond_those_A": 2.5, "Voronoi_volume_A3": 10.1, "Bader_charge_e": -1.53}, "top_over_its_two_ends_eV": {"r²SCAN": [0.35, 0.63]}, "top_over_the_lowest_form_eV": {"r²SCAN": 1.06}}, {"hop": 7, "between_forms": ["G", "H"], "atoms_that_move_A": [["O", 1.68]], "O_at_the_top": {"height_A": 3.98, "neighbours_A": {"Si": [1.65], "Ti": [1.88]}, "next_atom_beyond_those_A": 2.12, "Voronoi_volume_A3": 9.9, "Bader_charge_e": -1.53}, "top_over_its_two_ends_eV": {"r²SCAN": [0.36, 0.25]}, "top_over_the_lowest_form_eV": {"r²SCAN": 1.11}}], "lowest_route_along_[010]": {"hops_in_a_repeat": 14, "repeat_A": {"[010]": 8.23, "[-101]": 4.89}, "highest_hop": 7, "migration_barrier_eV": {"r²SCAN": 1.11, "PBEsol": 0.94, "RPBE": 0.92}}, "lowest_route_along_[-101]": {"hops_in_a_repeat": 8, "repeat_A": {"[010]": 0.0, "[-101]": 4.89}, "highest_hop": 5, "migration_barrier_eV": {"r²SCAN": 1.03, "PBEsol": 0.87, "RPBE": 0.85}}}], "result": {"in the perfect crystal": {"migration_barrier_eV": {"r²SCAN": 0.46, "PBEsol": 0.36, "RPBE": 0.35}}, "along [010]": {"migration_barrier_eV": {"r²SCAN": 1.11, "PBEsol": 0.94, "RPBE": 0.92}}, "along [-101]": {"migration_barrier_eV": {"r²SCAN": 1.03, "PBEsol": 0.87, "RPBE": 0.85}}, "segregation_energy_eV_negative_if_bound": {"r²SCAN": -0.46, "PBEsol": -0.39, "RPBE": -0.4}, "easiest_top_over_the_lowest_state_in_the_perfect_crystal_eV": {"r²SCAN": 0.57, "PBEsol": 0.49, "RPBE": 0.46}, "easiest_direction_less_the_perfect_crystal_eV": {"r²SCAN": 0.57, "PBEsol": 0.51, "RPBE": 0.5}, "agreement": "The methods agree on the sign. In r²SCAN, PBEsol and RPBE the migration barrier is higher along the boundary. They span 0.07 eV, or 12% of the largest.", "with_the_segregation_energy_counted": {"about": "That difference plus the segregation energy is the change in the activation energy of the flux that this defect carries, while it's dilute and in equilibrium with the perfect crystal. A strongly bound one soon fills its sites, and then gains less. Another defect may carry more.", "easiest_direction_less_the_perfect_crystal_eV": {"r²SCAN": 0.11, "PBEsol": 0.13, "RPBE": 0.11}, "agreement": "The methods agree on the sign. In r²SCAN, PBEsol and RPBE that flux has a higher activation energy along the boundary. They span 0.02 eV, or 15% of the largest."}, "log10_rates": {"about": "The common logarithm of (kT/h) exp(−E/kT), per second, with that migration barrier as E. The prefactor is assumed, and entropies and correlation are left out, so it may be off by a few powers of ten. It's for a defect that is already there.", "at_100_C": {"easiest direction": {"r²SCAN": -1.0, "PBEsol": 1.1, "RPBE": 1.4, "spread": 2.4}, "perfect crystal": {"r²SCAN": 6.7, "PBEsol": 8.0, "RPBE": 8.2, "spread": 1.5}}, "at_400_C": {"easiest direction": {"r²SCAN": 5.4, "PBEsol": 6.6, "RPBE": 6.8, "spread": 1.4}, "perfect crystal": {"r²SCAN": 9.7, "PBEsol": 10.5, "RPBE": 10.5, "spread": 0.8}}}}, "structures": {"of": "O as an interstitial, at the boundary, relaxed in r²SCAN", "cell_A": [[8.228, 4.885, 0.0], [-8.228, 4.885, 0.0], [0.0, 0.0, 28.9399]], "boundary_at_z_A": 14.47, "symbols": "Si Si Si Si Ti Ti Ti Ti Ti Ti Si Si Si Si Ti Ti Ti Ti Ti Ti Si Si Si Si Si Si Si Si Ti Ti Ti Ti Si Si Si Si Si Si Si Si Ti Ti Ti Ti Si Si Si Si Si Si Si Si Ti Ti Si Si Si Si Ti Ti Ti Ti Si Si Si Si Si Si Si Si Ti Ti Ti Ti Si Si Si Si Si Si Si Si Ti Ti Ti Ti Si Si Si Si Si Si Si Si Si Si Si Si Si Si Si Si Ti Ti Ti Ti Si Si Si Si Si Si Si Si Ti Ti Ti Ti Si Si Si Si Si Si Si Si Ti Ti Si Si Si Si Ti Ti Ti Ti Si Si Si Si Si Si Si Si Ti Ti Ti Ti Si Si Si Si Si Si Si Si Ti Ti Ti Ti Si Si Si Si Si Si Si Si O", "lowest_form_A": [[2.46, 2.66, 0.0], [7.82, 2.87, 0.0], [4.52, 0.43, 0.0], [1.66, 0.22, 0.0], [5.16, 2.87, 0.0], [7.18, 0.42, 0.0], [1.04, 1.7, 1.98], [3.08, 4.14, 1.98], [1.04, 1.7, 26.96], [3.08, 4.14, 26.96], [2.46, 7.55, 0.0], [7.82, 7.75, 0.0], [4.52, 5.31, 0.0], [1.66, 5.1, 0.0], [5.16, 7.75, 0.0], [7.18, 5.31, 0.0], [1.04, 6.58, 1.98], [3.08, 9.02, 1.98], [1.04, 6.58, 26.96], [3.08, 9.02, 26.96], [0.29, 4.14, 2.03], [3.82, 1.69, 2.03], [5.88, 4.15, 2.06], [6.47, 1.7, 2.06], [1.76, 2.96, 4.09], [2.35, 0.51, 4.09], [4.42, 2.98, 4.12], [7.92, 0.54, 4.12], [5.14, 0.54, 4.12], [7.2, 2.98, 4.12], [3.09, 1.8, 6.16], [1.02, 4.25, 6.16], [0.31, 1.81, 6.18], [3.8, 4.25, 6.18], [6.47, 4.26, 6.19], [5.87, 1.82, 6.19], [2.36, 3.08, 8.24], [1.75, 0.64, 8.24], [7.92, 3.09, 8.25], [4.43, 0.64, 8.24], [5.14, 3.09, 8.26], [7.21, 0.64, 8.26], [3.08, 4.36, 10.32], [1.02, 1.92, 10.32], [0.31, 4.36, 10.33], [3.8, 1.92, 10.3], [6.48, 1.94, 10.32], [5.86, 4.38, 10.34], [2.35, 0.76, 12.36], [1.75, 3.2, 12.38], [7.92, 0.77, 12.43], [4.38, 3.18, 12.38], [7.19, 3.19, 12.43], [5.15, 0.72, 12.34], [5.42, 1.9, 14.47], [0.37, 2.05, 14.47], [3.72, 4.44, 14.47], [6.72, 4.87, 14.47], [2.98, 2.01, 14.47], [1.04, 4.47, 14.47], [7.19, 3.19, 16.51], [5.15, 0.72, 16.6], [7.92, 0.76, 16.51], [4.38, 3.18, 16.56], [2.35, 0.76, 16.58], [1.75, 3.2, 16.56], [6.48, 1.94, 18.62], [5.86, 4.38, 18.59], [3.8, 1.92, 18.64], [0.31, 4.36, 18.61], [3.08, 4.36, 18.62], [1.02, 1.92, 18.62], [5.14, 3.09, 20.68], [7.21, 0.64, 20.68], [7.92, 3.09, 20.69], [4.43, 0.64, 20.7], [1.75, 0.64, 20.7], [2.36, 3.08, 20.7], [5.87, 1.82, 22.75], [6.48, 4.26, 22.75], [3.8, 4.25, 22.76], [0.31, 1.81, 22.76], [1.02, 4.25, 22.78], [3.09, 1.8, 22.78], [5.14, 0.54, 24.82], [7.2, 2.98, 24.82], [7.92, 0.54, 24.82], [4.42, 2.98, 24.82], [1.76, 2.96, 24.85], [2.35, 0.51, 24.85], [5.87, 4.15, 26.88], [6.47, 1.7, 26.88], [0.29, 4.14, 26.91], [3.82, 1.69, 26.91], [0.29, 9.02, 2.03], [3.82, 6.58, 2.03], [5.88, 9.03, 2.06], [6.47, 6.59, 2.06], [1.76, 7.84, 4.09], [2.35, 5.4, 4.09], [4.42, 7.87, 4.12], [7.92, 5.43, 4.12], [5.14, 5.42, 4.12], [7.2, 7.86, 4.12], [3.09, 6.69, 6.16], [1.03, 9.13, 6.16], [0.31, 6.69, 6.18], [3.8, 9.13, 6.18], [6.47, 9.14, 6.18], [5.87, 6.7, 6.19], [2.36, 7.96, 8.24], [1.75, 5.52, 8.25], [7.92, 7.97, 8.26], [4.42, 5.53, 8.25], [5.14, 7.97, 8.26], [7.2, 5.53, 8.27], [3.09, 9.24, 10.31], [1.03, 6.8, 10.32], [0.31, 9.24, 10.32], [3.81, 6.79, 10.32], [6.47, 6.81, 10.35], [5.88, 9.25, 10.3], [2.35, 5.64, 12.4], [1.77, 8.08, 12.39], [7.94, 5.63, 12.4], [4.4, 8.08, 12.39], [7.17, 8.08, 12.46], [5.15, 5.64, 12.48], [5.71, 7.2, 14.47], [0.55, 6.94, 14.47], [3.79, 9.39, 14.47], [6.54, 9.57, 14.47], [3.12, 6.92, 14.47], [1.12, 9.4, 14.47], [7.17, 8.08, 16.48], [5.15, 5.64, 16.46], [7.94, 5.63, 16.54], [4.4, 8.08, 16.55], [2.35, 5.64, 16.54], [1.77, 8.08, 16.55], [6.47, 6.81, 18.59], [5.88, 9.25, 18.63], [3.81, 6.79, 18.62], [0.31, 9.24, 18.62], [3.09, 9.24, 18.63], [1.03, 6.8, 18.61], [5.14, 7.97, 20.68], [7.2, 5.53, 20.67], [7.92, 7.97, 20.68], [4.42, 5.53, 20.69], [1.75, 5.52, 20.69], [2.36, 7.96, 20.7], [5.87, 6.7, 22.75], [6.48, 9.14, 22.75], [3.8, 9.13, 22.76], [0.31, 6.69, 22.76], [1.03, 9.13, 22.78], [3.09, 6.69, 22.78], [5.14, 5.42, 24.82], [7.2, 7.86, 24.82], [7.92, 5.43, 24.82], [4.42, 7.87, 24.82], [1.76, 7.84, 24.85], [2.35, 5.4, 24.85], [5.87, 9.03, 26.88], [6.47, 6.59, 26.88], [0.29, 9.02, 26.91], [3.82, 6.58, 26.91], [6.5, 3.16, 14.47]], "top_of_the_easiest_route_A": [[2.46, 2.66, 0.0], [7.82, 2.87, 0.0], [4.52, 0.43, 0.0], [1.66, 0.22, 0.0], [5.16, 2.87, 0.0], [7.18, 0.42, 0.0], [1.04, 1.7, 1.98], [3.08, 4.14, 1.98], [1.04, 1.7, 26.96], [3.08, 4.14, 26.96], [2.46, 7.55, 0.0], [7.82, 7.75, 0.0], [4.52, 5.31, 0.0], [1.66, 5.1, 0.0], [5.16, 7.75, 0.0], [7.18, 5.31, 0.0], [1.04, 6.58, 1.98], [3.08, 9.02, 1.98], [1.04, 6.58, 26.96], [3.08, 9.02, 26.96], [0.29, 4.14, 2.03], [3.83, 1.69, 2.03], [5.88, 4.15, 2.06], [6.47, 1.71, 2.06], [1.77, 2.96, 4.09], [2.36, 0.52, 4.09], [4.43, 2.99, 4.12], [7.93, 0.54, 4.12], [5.15, 0.54, 4.12], [7.21, 2.98, 4.12], [3.1, 1.8, 6.16], [1.04, 4.25, 6.16], [0.33, 1.81, 6.17], [3.82, 4.25, 6.18], [6.48, 4.27, 6.19], [5.88, 1.83, 6.19], [2.37, 3.09, 8.23], [1.78, 0.63, 8.24], [7.95, 3.09, 8.23], [4.45, 0.64, 8.24], [5.16, 3.09, 8.28], [7.22, 0.65, 8.26], [3.11, 4.35, 10.32], [1.03, 1.92, 10.3], [0.32, 4.36, 10.31], [3.73, 1.87, 10.28], [6.53, 1.95, 10.32], [6.0, 4.48, 10.26], [2.37, 0.74, 12.38], [1.68, 3.18, 12.38], [7.97, 0.74, 12.42], [4.75, 3.23, 11.94], [7.3, 3.21, 12.42], [5.18, 0.74, 12.47], [5.94, 2.28, 14.48], [0.3, 2.01, 14.48], [3.57, 4.46, 14.74], [6.67, 4.7, 14.45], [2.91, 1.96, 14.54], [1.03, 4.44, 14.48], [7.17, 3.21, 16.5], [5.14, 0.76, 16.46], [7.9, 0.75, 16.51], [4.4, 3.17, 16.64], [2.32, 0.73, 16.61], [1.7, 3.19, 16.59], [6.45, 1.94, 18.59], [5.85, 4.37, 18.6], [3.77, 1.89, 18.65], [0.26, 4.35, 18.63], [3.05, 4.34, 18.63], [0.99, 1.91, 18.65], [5.12, 3.08, 20.67], [7.18, 0.64, 20.67], [7.89, 3.08, 20.69], [4.41, 0.64, 20.7], [1.74, 0.62, 20.7], [2.34, 3.07, 20.71], [5.86, 1.82, 22.75], [6.46, 4.26, 22.75], [3.79, 4.24, 22.76], [0.3, 1.8, 22.76], [1.01, 4.24, 22.78], [3.08, 1.8, 22.78], [5.13, 0.54, 24.82], [7.19, 2.98, 24.82], [7.91, 0.54, 24.82], [4.41, 2.98, 24.82], [1.76, 2.95, 24.85], [2.34, 0.51, 24.85], [5.87, 4.15, 26.88], [6.47, 1.7, 26.88], [0.29, 4.14, 26.9], [3.82, 1.69, 26.91], [0.29, 9.02, 2.03], [3.83, 6.58, 2.03], [5.88, 9.03, 2.06], [6.47, 6.59, 2.06], [1.77, 7.84, 4.09], [2.36, 5.4, 4.09], [4.43, 7.87, 4.12], [7.93, 5.43, 4.12], [5.15, 5.43, 4.12], [7.21, 7.87, 4.12], [3.1, 6.69, 6.16], [1.04, 9.14, 6.16], [0.33, 6.69, 6.18], [3.82, 9.13, 6.18], [6.49, 9.16, 6.19], [5.88, 6.71, 6.19], [2.38, 7.96, 8.24], [1.77, 5.53, 8.24], [7.94, 7.99, 8.24], [4.44, 5.54, 8.24], [5.16, 7.98, 8.27], [7.24, 5.55, 8.25], [3.1, 9.22, 10.32], [1.06, 6.8, 10.33], [0.36, 9.24, 10.3], [3.84, 6.79, 10.32], [6.5, 6.88, 10.32], [5.88, 9.3, 10.34], [2.42, 5.58, 12.43], [1.81, 8.06, 12.4], [7.98, 5.66, 12.39], [4.43, 8.08, 12.42], [7.18, 8.09, 12.45], [5.22, 5.67, 12.43], [5.77, 7.08, 14.48], [0.43, 6.91, 14.48], [3.72, 9.35, 14.49], [6.53, 9.49, 14.48], [3.09, 6.9, 14.48], [1.06, 9.36, 14.47], [7.15, 8.07, 16.5], [5.14, 5.62, 16.48], [7.92, 5.64, 16.55], [4.39, 8.07, 16.54], [2.3, 5.66, 16.59], [1.74, 8.07, 16.56], [6.44, 6.82, 18.6], [5.84, 9.27, 18.58], [3.79, 6.78, 18.62], [0.29, 9.23, 18.63], [3.06, 9.22, 18.63], [1.0, 6.79, 18.62], [5.12, 7.97, 20.66], [7.18, 5.53, 20.67], [7.89, 7.97, 20.69], [4.4, 5.52, 20.69], [1.73, 5.51, 20.7], [2.34, 7.95, 20.7], [5.85, 6.7, 22.75], [6.46, 9.14, 22.75], [3.78, 9.13, 22.76], [0.3, 6.68, 22.76], [1.01, 9.13, 22.78], [3.07, 6.68, 22.78], [5.13, 5.42, 24.82], [7.19, 7.86, 24.82], [7.91, 5.42, 24.82], [4.41, 7.86, 24.82], [1.76, 7.84, 24.85], [2.34, 5.4, 24.85], [5.87, 9.03, 26.88], [6.47, 6.59, 26.88], [0.29, 9.02, 26.91], [3.82, 6.58, 26.91], [4.41, 2.92, 13.66]]}, "run_times": ["search for forms and paths on the learned potential PET-MAD (169 atoms): 7,894 s on 16 vCPUs (AMD EPYC).", "r²SCAN relaxations of forms, paths and saddles in the DFT code, 68 runs (97 to 169 atoms): 82 to 5,831 s each on 8 vCPUs (AMD EPYC, Intel Xeon).", "search for forms and paths on the learned potential PET-MAD, 16 runs (97 to 169 atoms): 3 to 2,769 s each on 8 vCPUs (AMD EPYC, Intel Xeon).", "r²SCAN single point, with a search for lower electronic states, in the DFT code, 14 runs (169 atoms): 40 to 51 s each on one H100.", "PBEsol stresses of the perfect crystal, for its lattice, in the DFT code (6 atoms): 76 s on 16 vCPUs (AMD EPYC).", "PBEsol single point, with a search for lower electronic states, in the DFT code, 5 runs (168 to 169 atoms): 24 to 36 s each on one H100.", "RPBE stresses of the perfect crystal, for its lattice, in the DFT code (6 atoms): 59 s on 16 vCPUs (AMD EPYC).", "RPBE single point, with a search for lower electronic states, in the DFT code, 5 runs (168 to 169 atoms): 21 to 27 s each on one H100.", "r²SCAN single point, with a search for lower electronic states, in the DFT code (168 atoms): 935 s on 16 vCPUs (AMD EPYC).", "r²SCAN single point, with a search for lower electronic states, in the DFT code, 6 runs (96 to 97 atoms): 413 to 865 s each on 8 vCPUs (AMD EPYC, Intel Xeon).", "PBEsol single point, with a search for lower electronic states, in the DFT code, 4 runs (96 to 97 atoms): 175 to 594 s each on 8 vCPUs (AMD EPYC, Intel Xeon).", "RPBE single point, with a search for lower electronic states, in the DFT code, 4 runs (96 to 97 atoms): 171 to 741 s each on 8 vCPUs (AMD EPYC, Intel Xeon)."]}